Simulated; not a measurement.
{"property": "nucleation of a metal on a surface: a small cluster, flat against heaped", "metal": "Fe", "atoms": 4, "substrate": "monolayer h-BN", "series": ["Fe clusters on monolayer h-BN, by the number of atoms", "Clusters of 4 atoms on monolayer h-BN, by the metal", "Clusters of 4 Fe atoms, by the substrate"], "slab": "It's one free-standing layer. Its cell has 50 atoms.", "method": "Plane-wave PAW DFT, with a dipole correction, a 2×2 k-mesh and 0.03 eV of Gaussian smearing, from which the energies are extrapolated to none. r²SCAN+rVV10 (cutoff 510 eV) chose the structures. PBEsol (510 eV) and rev-vdW-DF2 (510 eV) relaxed those again wherever they give a value, with no wider search. Each of these has its own lattice constant. HSE06+D3(BJ) (510 eV) gives single points on r²SCAN+rVV10's structures. In the DFT code each final energy had a search for lower electronic states with collinear spins, which doesn't try every magnetic order. There is no spin–orbit, zero-point or thermal term, and no vibrations were calculated. The free atom is in each method's lowest state, which needn't be the real atom's.", "search": "The learned potentials PET-MAD-S v1.6.0 and PET-OMat-S v1.0.0 (with D3) and a third one relaxed 450 random, grown and altered starts, and any that split or came within 4.3 Å of its periodic image was dropped. r²SCAN+rVV10 at 450 eV on a 1×1 k-mesh shifted off Γ began to relax 19 of their low structures, and went on with 8, of which 4 had the full settings. A potential also chose some of the relaxations' steps, but every structure here ends on DFT's own forces (at most 0.06 eV/Å, or 0.08 in the other relaxed methods). In PBEsol the lone adatom is a lower one, at another site or spin than the one that is printed, from a separate search for its diffusion in the same cell. The clusters had no such search, so that is left out of the agreement on the binding's sign.", "definitions": "A cluster is heaped if an atom sits on top of others, or stands over 1.2 Å above one and clearly further from the slab, so an upright one counts. Any other is called flat, and can be tilted, puckered or even three-dimensional. Either may be a saddle. One under which a bond of the slab has parted counts apart, as reacted. Reactions, alloying and defects weren't searched for. But for their difference, the energies are of the lower of flat and heaped, and a positive binding is a gain.", "known_errors": "This method missed our own marks against measurements. In r²SCAN+rVV10, dimers' binding on metals had a median error of 47% (0.09 eV; always guessing the measured median gives 34%), too strong in 6 of 14, with the right sign in 10 of 11 changes over 0.1 eV. Lone atoms' binding, nearly all on metals, had a median error of 26% (0.53 eV; always guessing the measured median gives 15%), too strong in 21 of 26, with the right sign in 48 of 62 changes over 0.1 eV. Whether the flat cluster of six is the lower gave the observed wetting in 50 of 59 pairs, and wrongly said 'wets' in 9 and 'does not wet' in 0, while guessing that metals alone are wetted gets 50. No nitride, silica or passivated face was among these. A search of twice the effort from another seed, on 25 random pairs of this sort, ended over 0.1 eV lower for 8 of 129 structures and as much higher for 1 (by at most 1.2 eV, or 11% of that one's binding against free atoms). It found 6 forms that the first hadn't, and missed 3. With a denser mesh (and a metal one layer thicker) or a wider sheet, the binding per atom of 12 clusters of four against free atoms moved by at most 0.09 eV (2%). Heaped less flat moved by at most 0.11 eV (10% of its mean size), but for one case whose new search missed the lowest heap, by 2.0 eV.", "doubts": ["Some of these results are doubtful; see the notes after them."], "note": "Its flat form's atoms differ in height by 0.9 Å, so that form isn't a level layer.", "energies_eV": {"heaped less flat, for the whole cluster (positive if flat is lower)": {"r²SCAN+rVV10": -0.65, "PBEsol": -0.02, "rev-vdW-DF2": -0.13, "HSE06+D3(BJ)": -0.62}, "binding per atom, against lone adatoms": {"r²SCAN+rVV10": 1.73, "PBEsol": 2.13, "HSE06+D3(BJ)": 1.2}, "binding of the last atom, against a lone adatom": {"r²SCAN+rVV10": 2.85, "PBEsol": 2.66}, "energy per atom over the bulk metal": {"r²SCAN+rVV10": 2.77, "PBEsol": 2.96, "rev-vdW-DF2": 2.75}, "binding per atom, against free atoms": {"r²SCAN+rVV10": 2.11, "PBEsol": 2.7, "rev-vdW-DF2": 2.28, "HSE06+D3(BJ)": 1.24}, "binding against two clusters, of 2 and 2 atoms": {"r²SCAN+rVV10": 3.63, "PBEsol": 3.26, "rev-vdW-DF2": 2.92, "HSE06+D3(BJ)": 2.68}}, "agreement_on_the_sign": {"heaped less flat, for the whole cluster (positive if flat is lower)": "too close to tell, as a value is within 0.05 eV of zero", "binding per atom, against lone adatoms": "all 3 methods agree"}, "structures_in_r²SCAN+rVV10": {"surface_cell_ang": [[12.5, 0.0], [6.25, 10.82]], "flat": {"shape": "planar", "raised_atoms": 0, "distances_between_neighbours_ang": [2.25, 2.25, 2.26, 2.26, 2.46], "each_atom's_nearest_in_the_slab_ang": ["N 2.12, B 2.43", "N 2.17, B 2.41, B 2.41", "B 3.00, N 3.27", "N 2.12, B 2.42"], "heights_over_the_clean_slab's_highest_atom_but_H_ang": [2.36, 2.27, 3.2, 2.36], "largest_move_of_a_slab_atom_but_H_ang": 0.31, "bader_charge_e": 0.54, "atoms'_Hirshfeld_moments_muB": [2.9, 3.2, 3.3, 2.9], "moment_of_the_cell_muB": 12.0, "highest_filled_and_lowest_empty_level_on_the_mesh_from_the_vacuum_eV": [-3.76, -3.26], "binding_within_the_cluster_lifted_off_and_frozen_eV": 6.85, "binding_of_that_frozen_cluster_to_the_slab_eV": 0.95, "distance_to_its_periodic_image_ang": 9.6, "atoms_from_its_middle_ang": ["Fe 1.23 -0.05 -0.19", "Fe 0.00 1.84 -0.28", "Fe 0.00 -1.73 0.66", "Fe -1.23 -0.05 -0.19"], "nearest_slab_atoms_ang": ["N -1.27 -0.23 -2.30", "N 1.27 -0.23 -2.30", "N 0.00 1.96 -2.45", "B -1.26 1.24 -2.24", "B 1.27 1.24 -2.24", "B 0.00 -0.98 -2.25", "B -2.52 -0.96 -2.47", "B 2.52 -0.96 -2.47", "B 0.00 3.40 -2.57", "N 0.00 -2.40 -2.54", "N -2.52 1.95 -2.46", "N 2.52 1.95 -2.46"]}, "heaped": {"shape": "three-dimensional", "raised_atoms": 3, "distances_between_neighbours_ang": [2.28, 2.28, 2.28, 2.39, 2.39, 2.39], "each_atom's_nearest_in_the_slab_ang": ["N 2.41, N 2.42, B 2.43, N 2.44, B 2.44, B 2.45", "N 3.75", "N 3.78", "N 3.77"], "heights_over_the_clean_slab's_highest_atom_but_H_ang": [1.9, 3.7, 3.73, 3.72], "largest_move_of_a_slab_atom_but_H_ang": 0.07, "bader_charge_e": 0.12, "atoms'_Hirshfeld_moments_muB": [2.7, 3.7, 3.7, 3.7], "moment_of_the_cell_muB": 14.0, "highest_filled_and_lowest_empty_level_on_the_mesh_from_the_vacuum_eV": [-4.1, -2.94], "binding_within_the_cluster_lifted_off_and_frozen_eV": 7.6, "binding_of_that_frozen_cluster_to_the_slab_eV": 0.85, "distance_to_its_periodic_image_ang": 10.1, "atoms_from_its_middle_ang": ["Fe -0.01 -0.02 -1.36", "Fe 0.00 1.38 0.44", "Fe -1.19 -0.68 0.47", "Fe 1.19 -0.68 0.46"], "nearest_slab_atoms_ang": ["N -0.02 1.41 -3.31", "N 1.23 -0.76 -3.31", "B 1.25 0.70 -3.32", "N -1.27 -0.76 -3.31", "B -1.29 0.70 -3.32", "B -0.02 -1.50 -3.32"]}}, "states_in_HSE06+D3(BJ)": {"flat": {"moment_of_the_cell_muB": 14.0, "highest_filled_and_lowest_empty_level_on_the_mesh_from_the_vacuum_eV": [-3.84, -2.49]}, "heaped": {"moment_of_the_cell_muB": 14.0, "highest_filled_and_lowest_empty_level_on_the_mesh_from_the_vacuum_eV": [-4.19, -2.62]}, "clean slab": {"band_edges_from_the_vacuum_on_a_3x3_mesh_through_Gamma_eV": [-6.57, -0.9]}, "D3's_part_of_heaped_less_flat_which_can_jump_with_coordination_eV": 0.27}, "lone_adatom": {"binding_against_the_free_atom_eV": {"r²SCAN+rVV10": 0.39, "PBEsol": 0.57, "HSE06+D3(BJ)": 0.04}, "in_r²SCAN+rVV10": {"each_atom's_nearest_in_the_slab_ang": ["N 2.26"], "heights_over_the_clean_slab's_highest_atom_but_H_ang": [2.41], "largest_move_of_a_slab_atom_but_H_ang": 0.15, "bader_charge_e": 0.06, "atoms'_Hirshfeld_moments_muB": [3.9], "moment_of_the_cell_muB": 4.0, "highest_filled_and_lowest_empty_level_on_the_mesh_from_the_vacuum_eV": [-4.01, -2.47]}}, "free_atom's_unpaired_electrons": {"r²SCAN+rVV10": 4.0, "PBEsol": 4.0, "rev-vdW-DF2": 4.0, "HSE06+D3(BJ)": 4.0}, "bulk_metal_cohesive_energy_eV": {"r²SCAN+rVV10": 4.88, "PBEsol": 5.66, "rev-vdW-DF2": 5.03}, "clean_slab_in_r²SCAN+rVV10": {"band_edges_from_the_vacuum_on_a_3x3_mesh_through_Gamma_eV": [-6.04, -0.84]}, "other_runs": "Those of the lone adatom, the clean slab and the other references are in this pair's record of two atoms, and each smaller cluster's in its own.", "notes_on_the_results": {"doubts": ["The program questioned the state or energy of the lone adatom in HSE06+D3(BJ) (dispersion_reference_change) and the heaped cluster in HSE06+D3(BJ) (dispersion_reference_change)."]}, "run_times": ["relaxations with a learned potential, and not DFT, 5 runs (54 atoms): 1 to 17 s each on one shared H100.", "search for a cluster's structures on the learned potential PET-MAD-S v1.6.0 (54 atoms): 180 s on 8 vCPUs (Intel Xeon).", "search for a cluster's structures on the learned potential PET-OMat-S v1.0.0 (54 atoms): 179 s on 8 vCPUs (Intel Xeon).", "r²SCAN+rVV10 points of a first look at a cluster, in the DFT code, 7 runs (54 atoms): 46 to 204 s each on 8 vCPUs (AMD EPYC, Intel Xeon).", "r²SCAN+rVV10 points of a first look at a cluster (first steps chosen on PET-MAD-S v1.6.0, corrected to them), in the DFT code, 9 runs (54 atoms): 56 to 338 s each on 8 vCPUs (AMD EPYC, Intel Xeon).", "r²SCAN+rVV10 points of a first look at a cluster (first steps chosen on PET-OMat-S v1.0.0, corrected to them), in the DFT code, 3 runs (54 atoms): 46 to 123 s each on 8 vCPUs (AMD EPYC, Intel Xeon).", "r²SCAN+rVV10 points that relax a cluster (first steps chosen on PET-MAD-S v1.6.0, corrected to them), in the DFT code, 3 runs (54 atoms): 172 to 996 s each on 8 vCPUs (AMD EPYC, Intel Xeon).", "r²SCAN+rVV10 points that relax a cluster (first steps chosen on PET-OMat-S v1.0.0, corrected to them), in the DFT code, 2 runs (54 atoms): 153 to 422 s each on 8 vCPUs (Intel Xeon).", "r²SCAN+rVV10 points that relax a cluster, in the DFT code, 3 runs (54 atoms): 77 to 218 s each on 8 vCPUs (AMD EPYC, Intel Xeon).", "r²SCAN+rVV10 points that relax a cluster, with the search for lower states (first steps chosen on PET-MAD-S v1.6.0, corrected to them), in the DFT code, 2 runs (54 atoms): 565 to 735 s each on 16 vCPUs (AMD EPYC, Intel Xeon).", "r²SCAN+rVV10 points that relax a cluster, with the search for lower states (first steps chosen on PET-OMat-S v1.0.0, corrected to them), in the DFT code (54 atoms): 1,080 s on 16 vCPUs (Intel Xeon).", "r²SCAN+rVV10 points that relax a cluster, with the search for lower states, in the DFT code (54 atoms): 480 s on 16 vCPUs (AMD EPYC).", "PBEsol points that relax a cluster, with the search for lower states (first steps chosen on PET-MAD-S v1.6.0, corrected to them), in the DFT code (54 atoms): 284 s on 16 vCPUs (Intel Xeon).", "rev-vdW-DF2 points that relax a cluster, with the search for lower states (first steps chosen on PET-MAD-S v1.6.0, corrected to them), in the DFT code (54 atoms): 265 s on 16 vCPUs (AMD EPYC).", "HSE06+D3(BJ) single point of a cluster on its slab, with the search for lower states, in the DFT code, 2 runs (54 atoms): 2,004 to 4,252 s each on 32 vCPUs (AMD EPYC 9755).", "r²SCAN+rVV10 single points of a cluster lifted off its slab, with the search for lower states, in the DFT code, 2 runs (4 atoms): 358 to 884 s each on 8 vCPUs (AMD EPYC 9755, Intel Xeon).", "PBEsol points that relax a cluster, with the search for lower states (first steps chosen on PET-OMat-S v1.0.0, corrected to them), in the DFT code (54 atoms): 317 s on 16 vCPUs (AMD EPYC).", "rev-vdW-DF2 points that relax a cluster, with the search for lower states (first steps chosen on PET-OMat-S v1.0.0, corrected to them), in the DFT code (54 atoms): 322 s on 16 vCPUs (Intel Xeon)."]}